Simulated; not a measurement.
{"formula": "Ba2SrRuO6", "space_group": "I4/m", "property": "a calculation that gave no result", "of": {"calculation": "the vibrations' shifts with pressure"}, "method": {"name": "the vibrations' shifts with pressure, for the crystal as relaxed in r²SCAN", "program": "dft"}, "notes": ["The remaining notes are on the crystal's structure and ground state.", "Without a U, r²SCAN can turn an insulating oxide or halide with moments into a metal.", "r²SCAN can give a metal moments that are too large, or that the real one lacks, and can choose the wrong order."], "caution": "The crystal's structure or ground state is in some doubt; see the notes after the results.", "structure": {"cell": {"a": 5.974, "c": 8.695}, "sites": [["Ba", "4d", 0, 0.5, 0.25], ["Sr", "2a", 0, 0, 0], ["Ru", "2b", 0, 0, 0.5], ["O", "4e", 0, 0, 0.276], ["O", "8h", 0.2306, 0.3295, 0]], "relaxed_in": "r²SCAN", "starting_structure": "a guess, made by putting other elements into another crystal's structure, and relaxing or resizing it with learned potentials"}, "ground_state": {"method": "r²SCAN", "program": "dft", "energy_above_hull_meV_per_atom": 2, "magnetic_order": "ferromagnetic", "kind_of_order_is_decided_in_this_method": false}, "notes_on_the_results": {"notes": ["No shifts with pressure are given, since the cell has a strain that costs next to nothing.", "The remaining notes are on the crystal's structure and ground state.", "The crystal's relaxation began in space group R-3 with 10 atoms in the primitive cell, and didn't keep that symmetry, though it ended within 0.03 Å of some that it had lacked.", "The magnetic order is undecided, since the lowest states are too close to rank with confidence.", "The ground state leaves out spin–orbit coupling, which is strong on Ru, and can change or remove the moments, and with them the order and any gap."]}, "run_times": {"this_calculation": ["r²SCAN relaxation in a fixed cell, 7 runs (20 atoms, 288 k-points, spin-polarised): from 67 s (1 step) to 3.6 min (5 steps) on 16 vCPUs (AMD EPYC), summing to 20 min."]}}